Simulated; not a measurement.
{"series": "Adsorption of AlMe2Cl on bare TiO₂ and SrTiO₃, beyond DFT", "what_changes": "the form and face", "about": "These values are gathered from the members' own records, and the series may have further members that aren't given here. A pair of members is compared in the methods that have both. The methods disagree on it if two put it in opposite orders, each by more than any stated margin, and it's otherwise too close to tell if one is within that margin. Signs are counted likewise. A percentage is null where the mean size is within the margin. Agreement between methods doesn't show that they're right.", "quantities": [{"quantity": "adsorption energy, in eV", "methods_and_checks": ["Plane-wave PAW DFT, with one adsorbate in a periodic slab's cell. A learned potential proposed the poses, r²SCAN+rVV10 relaxed the best, and the other functionals took its lowest structure, which they relaxed again on metals and left as it was elsewhere, so another form may be lower in them. Each value is for the lowest structure found in which the adsorbate stays whole, counted from the clean slab and the free adsorbate, and is negative for binding. A member that reacted in every start, or in effect in its lowest structure, is missing. Reactions weren't searched for and no barrier was calculated, so a member with no remark on a lower product may be only metastable too. Members can also differ in their cell, as each one's coverage shows, and unlike surfaces in their slab's thickness and in how fully they're ended. The methods beyond DFT are single points on r²SCAN+rVV10's structures. The RPA takes the whole slab and PBEsol's orbitals, and rSE adds renormalised single excitations. A CCSD(T)-corrected value is RPA+rSE's on the slab, or failing that r²SCAN+rVV10's, plus CCSD(T)'s difference from it on a capped cluster."], "members": [{"member": "bare rutile TiO₂(110)", "note": "0.9 per nm²; Cl bonded to the surface's Ti at 2.46 Å; counted from the monomer, though its vapour can be largely dimers; in r²SCAN+rVV10 its class is unchecked against measurements; in RPA+rSE its class is unchecked against measurements", "RPA+rSE": -2.31, "RPA": -1.84, "r²SCAN+rVV10": -2.1, "rev-vdW-DF2": -1.81, "RPBE-D3": -1.73, "HSE06-D3": -2.27, "ωB97M-V": -2.12}, {"member": "bare anatase TiO₂(101)", "note": "0.9 per nm²; Cl bonded to the surface's Ti at 2.57 Å; counted from the monomer, though its vapour can be largely dimers; in r²SCAN+rVV10 its class is unchecked against measurements; in RPA+rSE its class is unchecked against measurements", "RPA+rSE": -2.36, "RPA": -1.81, "r²SCAN+rVV10": -2.13, "rev-vdW-DF2": -1.81, "RPBE-D3": -1.8, "HSE06-D3": -2.24, "ωB97M-V": -2.12}], "agreement": {"margin": 0.05, "all methods": {"on_each_member's_sign": {"agree": 2, "disagree": 0}, "on_each_pair's_order": {"agree": 0, "disagree": 0, "too_close_to_tell": 1}}, "RPA against RPA+rSE": {"on_each_member's_sign": {"agree": 2, "disagree": 0}, "on_each_pair's_order": {"agree": 0, "disagree": 0, "too_close_to_tell": 1}, "mean_difference": 0.51, "mean_absolute_difference_as_percent_of_the_mean_size": 21.8, "mean_absolute_difference_in_changes_between_members_as_percent_of_their_mean_size": null}, "r²SCAN+rVV10 against RPA+rSE": {"on_each_member's_sign": {"agree": 2, "disagree": 0}, "on_each_pair's_order": {"agree": 0, "disagree": 0, "too_close_to_tell": 1}, "mean_difference": 0.22, "mean_absolute_difference_as_percent_of_the_mean_size": 9.4, "mean_absolute_difference_in_changes_between_members_as_percent_of_their_mean_size": null}, "rev-vdW-DF2 against RPA+rSE": {"on_each_member's_sign": {"agree": 2, "disagree": 0}, "on_each_pair's_order": {"agree": 0, "disagree": 0, "too_close_to_tell": 1}, "mean_difference": 0.525, "mean_absolute_difference_as_percent_of_the_mean_size": 22.5, "mean_absolute_difference_in_changes_between_members_as_percent_of_their_mean_size": null}, "RPBE-D3 against RPA+rSE": {"on_each_member's_sign": {"agree": 2, "disagree": 0}, "on_each_pair's_order": {"agree": 0, "disagree": 0, "too_close_to_tell": 1}, "mean_difference": 0.57, "mean_absolute_difference_as_percent_of_the_mean_size": 24.4, "mean_absolute_difference_in_changes_between_members_as_percent_of_their_mean_size": null}, "HSE06-D3 against RPA+rSE": {"on_each_member's_sign": {"agree": 2, "disagree": 0}, "on_each_pair's_order": {"agree": 0, "disagree": 0, "too_close_to_tell": 1}, "mean_difference": 0.08, "mean_absolute_difference_as_percent_of_the_mean_size": 3.4, "mean_absolute_difference_in_changes_between_members_as_percent_of_their_mean_size": null}, "ωB97M-V against RPA+rSE": {"on_each_member's_sign": {"agree": 2, "disagree": 0}, "on_each_pair's_order": {"agree": 0, "disagree": 0, "too_close_to_tell": 1}, "mean_difference": 0.215, "mean_absolute_difference_as_percent_of_the_mean_size": 9.2, "mean_absolute_difference_in_changes_between_members_as_percent_of_their_mean_size": null}}}]}